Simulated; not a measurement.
{"formula": "La2ZnS4", "space_group": "Pnma", "property": "phonon spectrum", "method": {"name": "harmonic phonons by finite displacements in r²SCAN+rVV10", "program": "The DFT code for the forces and phonopy 4.13 for the interpolation, with our own scripts for the force constants and sums", "known_error": "In our tests of r²SCAN on insulators without moments, the highest optical frequency at Γ, without any longitudinal shift, was typically 1.3% from the measured one (91 crystals) and the entropy at 298 K 1.2% (62), with nine in ten within about 6 and 4%, but one soft polar mode was 30% too low."}, "notes": ["The force constants are from frozen waves at 8 distinct wavevectors, on a superlattice that is at least 12 Å across.", "The LO–TO splitting is from Born charges and ε∞ found by perturbation theory with r²SCAN.", "The optical frequencies at Γ are without the shift of the longitudinal modes.", "The sums over the modes are given whether or not the crystal survives to each temperature, and leave out anharmonicity and thermal expansion.", "An instability between the calculated wavevectors could be missed, as could a weak one to a uniform strain.", "The Debye temperature is that of a Debye spectrum with the same mean frequency, and can lie far from the usual one, which rests on the sound waves.", "The dispersion's lines are in the reciprocal axes of the conventional cell, and run from Γ up to the wave that doubles the primitive cell. A point with * is interpolated, which is least sure for the lowest branches, and can make a real mode imaginary. At ζ = 0 the longitudinal modes have their shift for that direction.", "Wavevectors q are in the reciprocal axes of the conventional cell.", "The remaining notes are on the crystal's structure and ground state.", "The gap in r²SCAN+rVV10 is typically 20 to 30% too narrow, by our tests."], "structure": {"cell": {"a": 14.112, "b": 8.438, "c": 6.4}, "sites": [["La", "4a", 0, 0, 0], ["La", "4c", 0.229, 0.25, 0.4829], ["Zn", "4c", 0.4051, 0.25, 0.9066], ["S", "4c", 0.0616, 0.25, 0.7329], ["S", "4c", 0.4101, 0.25, 0.2645], ["S", "8d", 0.1693, 0.5291, 0.2515]], "relaxed_in": "r²SCAN+rVV10", "starting_structure": "a guess, made by putting other elements into another crystal's structure, and relaxing or resizing it with learned potentials"}, "values": {"has_imaginary_modes": false, "highest_frequency_cm-1": 351, "optical_frequencies_at_gamma_cm-1": [28, 44, 49, 49, 52, 53, 54, 57, 64, 67, 72, 73, 75, 80, 80, 80, 85, 85, 98, 98, 101, 111, 118, 121, 132, 133, 141, 144, 150, 151, 155, 167, 170, 177, 179, 180, 187, 187, 188, 188, 191, 192, 193, 195, 196, 199, 200, 201, 204, 205, 206, 207, 208, 208, 208, 210, 212, 219, 225, 226, 227, 231, 239, 252, 256, 258, 268, 270, 270, 270, 280, 291, 295, 308, 312, 315, 315, 320, 322, 329, 342], "highest_longitudinal_frequency_at_gamma_cm-1": 351, "frequencies_at_zone_boundary_cm-1": {"q = (1/2, 0, 0)": [25, 25, 25, 25, 43, 43, 47, 47, 53, 53, 64, 64, 69, 69, 71, 71, 78, 78, 82, 82, 86, 86, 106, 106, 107, 107, 130, 130, 142, 142, 147, 147, 159, 159, 164, 164, 178, 178, 184, 184, 188, 188, 190, 190, 193, 193, 196, 196, 201, 201, 203, 203, 207, 207, 207, 207, 211, 211, 214, 214, 226, 226, 229, 229, 244, 244, 259, 259, 264, 264, 270, 270, 276, 276, 299, 299, 312, 312, 315, 315, 325, 325, 340, 340], "q = (1/2, 0, 1/2)": [29, 29, 35, 35, 36, 36, 51, 51, 58, 58, 65, 65, 65, 65, 85, 85, 86, 86, 91, 91, 91, 91, 110, 110, 114, 114, 116, 116, 135, 135, 137, 137, 137, 137, 171, 171, 177, 177, 184, 184, 184, 184, 185, 185, 185, 185, 190, 190, 203, 203, 204, 204, 208, 208, 211, 211, 217, 217, 219, 219, 219, 219, 244, 244, 245, 245, 249, 249, 262, 262, 269, 269, 272, 272, 297, 297, 301, 301, 311, 311, 329, 329, 345, 345], "q = (0, 0, 1/2)": [31, 31, 35, 35, 44, 44, 47, 47, 52, 52, 62, 62, 73, 73, 78, 78, 81, 81, 92, 92, 98, 98, 108, 108, 114, 114, 117, 117, 132, 132, 135, 135, 143, 143, 172, 172, 177, 177, 183, 183, 184, 184, 185, 185, 186, 186, 190, 190, 203, 203, 203, 203, 208, 208, 211, 211, 216, 216, 219, 219, 221, 221, 243, 243, 244, 244, 249, 249, 262, 262, 269, 269, 272, 272, 297, 297, 302, 302, 310, 310, 327, 327, 347, 347], "q = (0, 1/2, 1/2)": [35, 35, 44, 44, 55, 55, 55, 55, 61, 61, 62, 62, 75, 75, 78, 78, 84, 84, 88, 88, 89, 89, 99, 99, 116, 116, 121, 121, 132, 132, 132, 132, 148, 148, 161, 161, 180, 180, 180, 180, 185, 185, 187, 187, 188, 188, 189, 189, 203, 203, 206, 206, 210, 210, 212, 212, 213, 213, 217, 217, 222, 222, 229, 229, 247, 247, 256, 256, 271, 271, 272, 272, 284, 284, 289, 289, 304, 304, 304, 304, 334, 334, 335, 335], "q = (1/2, 1/2, 1/2)": [38, 38, 38, 38, 57, 57, 57, 57, 58, 58, 58, 58, 78, 78, 78, 78, 88, 88, 88, 88, 93, 93, 93, 93, 122, 122, 122, 122, 129, 129, 129, 129, 155, 155, 155, 155, 180, 180, 180, 180, 186, 186, 186, 186, 189, 189, 189, 189, 204, 204, 204, 204, 211, 211, 211, 211, 214, 214, 214, 214, 226, 226, 226, 226, 252, 252, 252, 252, 271, 271, 271, 271, 287, 287, 287, 287, 304, 304, 304, 304, 334, 334, 334, 334], "q = (1/2, 1/2, 0)": [39, 39, 39, 39, 45, 45, 45, 45, 61, 61, 61, 61, 80, 80, 80, 80, 84, 84, 84, 84, 100, 100, 100, 100, 120, 120, 120, 120, 140, 140, 140, 140, 147, 147, 147, 147, 181, 181, 181, 181, 189, 189, 189, 189, 197, 197, 197, 197, 200, 200, 200, 200, 208, 208, 208, 208, 211, 211, 211, 211, 222, 222, 222, 222, 257, 257, 257, 257, 266, 266, 266, 266, 294, 294, 294, 294, 317, 317, 317, 317, 329, 329, 329, 329], "q = (0, 1/2, 0)": [40, 40, 41, 41, 47, 47, 51, 51, 58, 58, 63, 63, 73, 73, 77, 77, 84, 84, 86, 86, 93, 93, 110, 110, 115, 115, 126, 126, 135, 135, 141, 141, 144, 144, 152, 152, 181, 181, 183, 183, 188, 188, 190, 190, 196, 196, 197, 197, 200, 200, 202, 202, 205, 205, 209, 209, 210, 210, 215, 215, 219, 219, 224, 224, 254, 254, 260, 260, 266, 266, 266, 266, 289, 289, 303, 303, 317, 317, 320, 320, 322, 322, 331, 331]}, "dispersion_cm-1": {"(ζ, 0, 0)": {"ζ = 0": [0, 0, 0, 28, 45, 49, 49, 52, 53, 54, 57, 64, 67, 72, 73, 75, 80, 80, 80, 85, 87, 98, 98, 101, 111, 118, 121, 132, 133, 141, 146, 150, 155, 156, 167, 171, 177, 179, 180, 187, 187, 188, 188, 191, 193, 195, 195, 196, 200, 201, 204, 205, 206, 207, 208, 208, 208, 208, 212, 219, 225, 225, 227, 231, 239, 252, 256, 258, 265, 268, 270, 270, 270, 280, 295, 307, 308, 314, 315, 315, 322, 329, 336, 342], "ζ = 1/4*": [13, 13, 23, 29, 38, 43, 48, 52, 53, 59, 61, 63, 65, 70, 74, 75, 79, 79, 82, 83, 86, 87, 102, 105, 110, 112, 128, 130, 137, 139, 149, 153, 155, 155, 166, 169, 177, 178, 181, 187, 187, 187, 188, 191, 191, 195, 195, 196, 200, 201, 203, 204, 206, 207, 207, 208, 209, 210, 212, 217, 225, 227, 227, 230, 240, 249, 257, 261, 263, 267, 270, 270, 273, 279, 296, 303, 310, 314, 314, 315, 323, 328, 337, 341], "ζ = 1/2": [25, 25, 25, 25, 43, 43, 47, 47, 53, 53, 64, 64, 69, 69, 71, 71, 78, 78, 82, 82, 86, 86, 106, 106, 107, 107, 130, 130, 142, 142, 147, 147, 159, 159, 164, 164, 178, 178, 184, 184, 188, 188, 190, 190, 193, 193, 196, 196, 201, 201, 203, 203, 207, 207, 207, 207, 211, 211, 214, 214, 226, 226, 229, 229, 244, 244, 259, 259, 264, 264, 270, 270, 276, 276, 299, 299, 312, 312, 315, 315, 325, 325, 340, 340]}, "(0, ζ, 0)": {"ζ = 0": [0, 0, 0, 28, 44, 49, 49, 52, 53, 54, 57, 64, 67, 72, 73, 75, 80, 80, 82, 85, 85, 98, 98, 101, 111, 120, 121, 132, 133, 141, 144, 150, 151, 155, 167, 170, 177, 180, 180, 187, 187, 188, 191, 192, 193, 195, 196, 199, 199, 200, 201, 204, 206, 207, 208, 208, 208, 210, 212, 219, 225, 226, 227, 231, 239, 240, 252, 256, 268, 270, 270, 270, 280, 291, 295, 308, 312, 315, 315, 320, 322, 325, 329, 342], "ζ = 1/4*": [21, 22, 40, 44, 47, 49, 51, 51, 54, 55, 57, 66, 68, 70, 71, 74, 80, 82, 84, 85, 88, 97, 105, 107, 112, 119, 120, 126, 138, 140, 141, 145, 146, 150, 159, 165, 179, 181, 182, 185, 187, 187, 191, 192, 193, 196, 196, 198, 200, 200, 201, 204, 205, 205, 207, 209, 211, 212, 217, 217, 218, 221, 224, 229, 246, 250, 254, 256, 268, 268, 269, 271, 282, 295, 296, 307, 314, 315, 319, 320, 321, 324, 326, 339], "ζ = 1/2": [40, 40, 41, 41, 47, 47, 51, 51, 58, 58, 63, 63, 73, 73, 77, 77, 84, 84, 86, 86, 93, 93, 110, 110, 115, 115, 126, 126, 135, 135, 141, 141, 144, 144, 152, 152, 181, 181, 183, 183, 188, 188, 190, 190, 196, 196, 197, 197, 200, 200, 202, 202, 205, 205, 209, 209, 210, 210, 215, 215, 219, 219, 224, 224, 254, 254, 260, 260, 266, 266, 266, 266, 289, 289, 303, 303, 317, 317, 320, 320, 322, 322, 331, 331]}, "(0, 0, ζ)": {"ζ = 0": [0, 0, 0, 28, 44, 49, 49, 52, 53, 54, 57, 66, 67, 72, 73, 75, 80, 80, 80, 85, 85, 98, 98, 101, 111, 118, 121, 132, 133, 141, 144, 151, 155, 156, 170, 170, 177, 179, 180, 187, 187, 188, 188, 191, 192, 193, 195, 196, 199, 200, 201, 205, 205, 206, 207, 208, 208, 210, 212, 219, 223, 225, 226, 231, 239, 252, 256, 258, 263, 268, 270, 270, 270, 280, 291, 302, 308, 312, 315, 317, 320, 329, 342, 351], "ζ = 1/4*": [27, 27, 28, 42, 43, 44, 46, 46, 58, 59, 60, 61, 62, 66, 74, 81, 83, 83, 83, 88, 91, 98, 101, 105, 111, 116, 120, 123, 126, 128, 146, 149, 153, 157, 161, 174, 177, 180, 182, 183, 185, 185, 186, 187, 188, 188, 191, 193, 202, 202, 203, 204, 207, 208, 208, 209, 212, 215, 215, 216, 221, 224, 235, 237, 241, 249, 256, 257, 259, 265, 269, 271, 271, 272, 297, 298, 307, 307, 309, 314, 324, 328, 344, 349], "ζ = 1/2": [31, 31, 35, 35, 44, 44, 47, 47, 52, 52, 62, 62, 73, 73, 78, 78, 81, 81, 92, 92, 98, 98, 108, 108, 114, 114, 117, 117, 132, 132, 135, 135, 143, 143, 172, 172, 177, 177, 183, 183, 184, 184, 185, 185, 186, 186, 190, 190, 203, 203, 203, 203, 208, 208, 211, 211, 216, 216, 219, 219, 221, 221, 243, 243, 244, 244, 249, 249, 262, 262, 269, 269, 272, 272, 297, 297, 302, 302, 310, 310, 327, 327, 347, 347]}}, "density_of_states": {"bin_width_cm-1": 20, "percent_of_modes": [0, 3, 9, 7, 7, 6, 5, 5, 3, 13, 14, 4, 5, 6, 3, 5, 4, 1]}, "mean_frequency_cm-1": 175, "mean_frequency_by_element_cm-1": {"La": 105, "Zn": 142, "S": 218}, "debye_temperature_of_the_mean_frequency_K": 336, "widest_gap_cm-1": 0, "zero_point_energy_meV_per_atom": 32.5, "vibrational_free_energy_meV_per_atom": {"50 K": 32, "100 K": 27, "200 K": 8, "298 K": -23, "600 K": -159, "1000 K": -398}, "vibrational_entropy_J_per_K_mol_atoms": {"50 K": 4.6, "100 K": 12.3, "200 K": 25.2, "298 K": 34.1, "600 K": 50.9, "1000 K": 63.5}, "isochoric_heat_capacity_J_per_K_mol_atoms": {"50 K": 7.4, "100 K": 15.1, "200 K": 21.4, "298 K": 23.2, "600 K": 24.5, "1000 K": 24.8}, "isochoric_specific_heat_at_298_K_J_per_g_K": 0.345, "mean_on_site_force_constant_N_per_m": {"La": 120, "Zn": 101, "S": 100}, "rms_displacement_along_one_axis_at_298_K_Å": {"La": 0.111, "Zn": 0.122, "S": 0.114}, "rms_displacement_along_one_axis_at_0_K_Å": {"La": 0.04, "Zn": 0.05, "S": 0.055}, "rms_displacement_by_axis_at_298_K_Å": {"La": {"a": 0.111, "b": 0.102, "c": 0.119}, "Zn": {"a": 0.135, "b": 0.132, "c": 0.097}, "S": {"a": 0.116, "b": 0.116, "c": 0.111}}}, "ground_state": {"method": "r²SCAN+rVV10", "program": "dft", "energy_above_hull_meV_per_atom": 95, "magnetic_order": "none"}, "notes_on_the_results": {"notes": ["The zone's boundary is listed only where a wave doubles the cell. The softest mode there has 62% of its kinetic energy on La, 26% on S and 13% on Zn, and moves the atoms mostly along b.", "The spectrum has no gap wider than 6 cm⁻¹."]}, "run_times": {"this_property": ["r²SCAN+rVV10 single point, 115 runs: from 17 s (28 atoms, 32 k-points) to 2.0 min (56 atoms, 16 k-points) on 16 vCPUs, summing to 1.9 h.", "r²SCAN DFPT permittivity and Born charges with their ground state (28 atoms, 18 k-points, further k-points of its own for the field's response): 43 s on 16 vCPUs (Intel Xeon).", "phonopy, phonon spectrum and thermal properties from given force constants (28 atoms): 6 s on 4 vCPUs (AMD EPYC).", "phonopy, phonon density of states from given force constants (28 atoms): 3 s on 4 vCPUs (AMD EPYC).", "phonopy, phonon dispersion from given force constants (28 atoms): 2 s on 4 vCPUs (AMD EPYC).", "Together these used 31 vCPU-hours."]}}